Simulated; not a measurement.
{"formula": "Ag2ZnF8", "space_group": "P4/mcc", "property": "Bader charges", "method": {"name": "r²SCAN, with Bader's analysis of the density", "program": "our DFT code", "known_error": "In our tests on over 100 crystals, our DFT code's and VASP's mean charges of an element differed by 0.01 e in the median, and by about 0.3 e at most, in perchlorates, where our DFT code's match a calculation with all the electrons."}, "notes": ["A Bader charge is not an oxidation state: in a salt it's usually smaller, and in an alloy it also counts how the atoms share the space.", "Our own script averages the atoms' charges, and gives any maximum of the density on a bond between two like atoms of a non-metal or metalloid to those atoms.", "The remaining notes are on the crystal's structure and ground state.", "In our tests on oxides and fluorides of Cu or Ag that is beyond divalent, the gap in r²SCAN was typically 45 to 65% narrower than HSE06's, which may itself be too wide."], "structure": {"cell": {"a": 5.458, "c": 9.87}, "sites": [["Zn", "2a", 0, 0, 0.25], ["Ag", "4e", 0, 0.5, 0], ["F", "16n", 0.1559, 0.2953, 0.1341]], "relaxed_in": "r²SCAN", "starting_structure": "a guess, made by putting other elements into a known structure and scaling its cell"}, "values": {"mean_charges_e": {"Ag": 1.55, "Zn": 1.58, "F": -0.58}, "mean_basin_volumes_Å3": {"Zn": 8.4, "Ag": 14.0, "F": 13.2}}, "ground_state": {"method": "r²SCAN", "program": "our DFT code", "energy_above_hull_meV_per_atom": 28, "magnetic_order": "none"}, "notes_on_the_results": {"notes": ["The basins leave out 3% of the cell, where the density is under 0.001 electrons per bohr³.", "The remaining notes are on the crystal's structure and ground state.", "The crystal lies 28 meV per atom above another structure of this formula, one built by analogy with a form of ZnAu₂F₈, in space group P2_1/c."]}, "run_times": {"this_property": ["Our DFT code, r²SCAN single point with Bader charges (22 atoms, 128 k-points): 23 s on 4 vCPUs (AMD EPYC)."]}}